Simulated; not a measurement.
{"formula": "La8Sn5S", "space_group": "I-4", "property": "Bader charges", "method": {"name": "r²SCAN, with Bader's analysis of the density", "program": "our DFT code", "known_error": "In our tests on over 100 crystals, our DFT code's and VASP's mean charges of an element differed by 0.01 e in the median, and by about 0.3 e at most, in perchlorates, where our DFT code's match a calculation with all the electrons."}, "notes": ["Sites are numbered by element in the order of the structure's list, and are given only where an element's atoms differ by 0.05 e or more.", "A Bader charge is not an oxidation state: in a salt it's usually smaller, and in an alloy it also counts how the atoms share the space.", "Our own script averages the atoms' charges, and gives any maximum of the density on a bond between two like atoms of a non-metal or metalloid to those atoms.", "Electrons between the atoms, as in an electride, count as an atom's unless the density has a maximum there.", "The values leave out spin–orbit coupling."], "caution": "The crystal's structure or ground state is in some doubt; see the notes after the results.", "structure": {"cell": {"a": 9.649, "c": 9.823}, "sites": [["La", "8g", 0.073, 0.3191, 0.94], ["La", "8g", 0.0689, 0.1952, 0.3003], ["Sn", "2a", 0, 0, 0], ["Sn", "8g", 0.1226, 0.2475, 0.623], ["S", "2c", 0, 0.5, 0.25]], "relaxed_in": "r²SCAN", "starting_structure": "a guess, made by putting other elements into a known structure and scaling its cell"}, "values": {"mean_charges_e": {"La": 1.33, "Sn": -1.83, "S": -1.5}, "charges_of_unlike_sites_e": {"La1": 1.3, "La2": 1.37}, "mean_basin_volumes_Å3": {"La": 26.4, "Sn": 42.9, "S": 32.0}}, "ground_state": {"method": "r²SCAN", "program": "our DFT code", "energy_above_hull_meV_per_atom": 81, "magnetic_order": "ferromagnetic", "kind_of_order_is_decided_in_this_method": false}, "notes_on_the_results": {"notes": ["The remaining notes are on the crystal's structure and ground state.", "The magnetic order is undecided, since the lowest states are too close to rank with confidence. DFT often gives a metal weak moments that the real one lacks, so this one's may not be real."]}, "run_times": {"this_property": ["Our DFT code, r²SCAN single point with Bader charges (14 atoms, 192 k-points, spin-polarised): 91 s on 16 vCPUs (AMD EPYC)."]}}